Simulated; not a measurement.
{"material": "Fm-3m Rb₂Te(111) on Fd-3m MgRh₂O₄(111)", "family": "junctions of semiconductors and insulators", "design": {"substrate": "MgRh2O4", "film": "Rb2Te", "fit": 1}, "method": "One abrupt interface between two stoichiometric slabs in vacuum, at 0 K, with the film strained to the substrate. Indices are on the axes of each space group's standard setting. Each crystal was relaxed beforehand in r²SCAN+rVV10 in VASP. The learned potential PET-MAD ranked its faces and endings, and with D3 chose the arrangement, and but for magnetic metals and some other magnets set the film's thinning and inner displacements and each slab's far face, which DFT holds as they are. r²SCAN+rVV10 in our DFT code (PAW, 480 eV, dipole correction) relaxed up to 6 Å on each side of the interface, and the same atoms of each slab alone, for up to three pairs of endings. The values are those of the pair with the highest work of separation less the cost of its two cuts, which is the potential's less what the bare slabs gain in DFT. Band edges are those of the unstrained bulk crystals in HSE06, plus any spin–orbit shift from r²SCAN in VASP, lined up by the atoms' potentials in each slab's middle, and followed to the interface along any field there.", "check_against_measurements": {"summary": "The valence offsets were compared with published measurements on 103 pairs, whatever face was measured, and the conduction offsets on 40, many of them derived from measured gaps. They were 0.91 and 0.93 eV off (root mean square). Half of the valence offsets were within 0.38 eV, but 19 missed by over 1 eV, and the worst by 3.9 eV. Sorted afterwards, those with a face that is said to be made neutral by a partly filled plane, or with a warning of a field, did no better than predicting no change, and those with a gap of over 6 eV were about 1.2 eV off. The work and the dipole are unchecked. About a fifth of the library was added after this comparison: most of its magnets, ordered alloys and semimetals, every crystal of over 24 atoms, and those with Pr, Nd or a noble gas.", "properties": {"valence offset": {"bar": "missed, with a mean error in a change of 0.92 eV, against a bar of 0.35 and 1.76 for predicting no change", "least_change_taken_as_resolved": "0.95 eV"}, "conduction offset": {"bar": "missed, with a mean error in a change of 0.70 eV, against a bar of 0.35 and 1.42 for predicting no change", "least_change_taken_as_resolved": "0.95 eV"}}}, "known_limit": "Our DFT code often warns that a k-mesh, which is shifted off Γ, lacks the crystal's symmetry. For 107 bulk crystals with that warning, the HSE06 gaps were within 0.1 eV of VASP's. Its effect on the slabs is untested.", "warnings": ["Nothing tests how far the two crystals would react in time, or whether this interface could be grown. Other faces, endings or oxygen contents can give very different values."], "caution": "Some of these results are doubtful; see the notes after them.", "substrate": {"formula": "MgRh2O4", "space_group": "Fd-3m", "lattice_lengths_A": [8.526, 8.526, 8.526], "face": "(111)", "cells_in_the_ending": 2, "outer_planes_before_relaxing": "Rh, Mg₂ at 0.6 Å, O₈ at 1.3 Å, Rh₆ at 2.5 Å", "on_the_relaxed_bare_face": "each element's outermost atom lies at a depth of 0.0 Å for Rh, 1.1 Å for Mg and 1.3 Å for O", "hse06_gap_eV": 3.12, "r2scan_rvv10_gap_without_spin_orbit_coupling_eV": 1.57, "spin_orbit_coupling_included": true, "bare_ionisation_energy_eV": 4.89, "bare_electron_affinity_eV": 1.77}, "film": {"formula": "Rb2Te", "space_group": "Fm-3m", "lattice_lengths_A": [8.488, 8.488, 8.488], "face": "(111)", "cells_in_the_ending": 1, "outer_planes_before_relaxing": "Rb, Te at 1.2 Å, Rb at 2.5 Å", "on_the_relaxed_bare_face": "each element's outermost atom lies at a depth of 0.0 Å for Rb and 1.2 Å for Te", "note": "The lattice lengths are the unstrained crystal's, and the bare levels the strained film's.", "hse06_gap_eV": 2.52, "r2scan_rvv10_gap_without_spin_orbit_coupling_eV": 2.21, "spin_orbit_coupling_included": true, "bare_ionisation_energy_eV": 3.53, "bare_electron_affinity_eV": 1.01}, "fit": "2 cells of Rb₂Te(111) on 2 of MgRh₂O₄(111), with [10-1] along [1-10], in 63.0 Å² and 164 atoms; the film is strained by +0.4% and +0.4% in the plane and −0.3% along its normal", "values": {"valence_offset_eV": -0.19, "conduction_offset_eV": -0.78, "work_of_separation_J_per_m2": 1.25, "shortest_distance_across_A": 2.65, "interface_dipole_eV": -1.55, "alignment": "staggered (type II), with the lower conduction edge in Rb₂Te and the higher valence edge in MgRh₂O₄"}, "standard_errors": {}, "definitions": {"valence_offset_eV": "The film's valence edge less the substrate's.", "conduction_offset_eV": "The film's conduction edge less the substrate's.", "work_of_separation_J_per_m2": "The energy to part the interface into two relaxed slabs, with the film still strained.", "shortest_distance_across_A": "The shortest distance between an atom of the substrate and one of the film.", "interface_dipole_eV": "How far joining raises the film's levels against the substrate's, from where a common vacuum level puts them."}, "search": ["the learned potential PET-MAD, with D3's dispersion, relaxed 32 placings, and has a work of separation of 1.27 J/m² for this one", "MgRh₂O₄(111) is made neutral by a partly filled outer plane, and ends, before relaxing and in 2 cells of its face, in Rh, Mg₂ at 0.6 Å, O₈ at 1.3 Å, Rh₆ at 2.5 Å", "Rb₂Te ends, before relaxing and in one cell of its face, in Rb, Te at 1.2 Å, Rb at 2.5 Å"], "other_endings": [], "bonding": "shortest distance across 2.65 Å (Rb–O, the film's atom first); contacts within 1.17 times their covalent radii and 0.7 Å of both atoms' shortest: Rb–O 9.5 per nm² at 2.65–2.85 Å, Te–Rh 1.6 per nm² at 2.66 Å, Te–Mg 3.2 per nm² at 2.85–3.07 Å, Rb–Rh 3.2 per nm² at 3.09–3.18 Å, Rb–Mg 1.6 per nm² at 3.24 Å", "structure": {"cell_A": [[-3.015, 5.221, 0.0], [-9.044, -5.221, 0.0], [0.0, 0.0, 56.0]], "symbols": "Rh Mg Mg O O O O O O O O Rh Rh Rh Rh Rh Rh O O O O O O O O Mg Mg Rh Rh Mg Mg O O O O O O O O Rh Rh Rh Rh Rh Rh O O O O O O O O Mg Mg Rh Rh Mg Mg O O O O O O O O Rh Rh Rh Rh Rh Rh O O O O O O O O Mg Mg Rh Rh Mg Mg O O O O O O O O Rh Rh Rh Rh Rh Rh O O O O O O O O Mg Mg Rh Rh Mg Mg O O O O O O O O Rh Rh Rh Rh Rh Rh O O O O O O O O Mg Mg Rh Rb Te Rb Rb Te Rb Rb Te Rb Rb Te Rb Rb Te Rb Rb Te Rb Rb Te Rb Rb Te Rb", "substrate_atoms": 140, "positions_from_the_learned_potential_A": [[-9.07, 1.72, 6.75], [-3.06, 5.19, 7.8], [-6.01, 0.01, 7.79], [-1.6, 0.93, 8.21], [-10.42, 0.94, 8.03], [-3.01, 3.37, 8.21], [-7.68, 0.94, 8.0], [-4.45, 0.91, 8.21], [-6.04, -1.9, 8.0], [-6.03, 3.48, 8.23], [-9.05, -1.74, 8.21], [-7.54, -2.61, 9.23], [-7.54, 2.61, 9.22], [-9.05, -0.01, 9.23], [-4.51, 2.61, 9.24], [-1.52, 2.6, 9.24], [-3.01, 0.01, 9.24], [-9.05, 1.74, 10.35], [-3.01, 1.74, 10.37], [-10.41, -0.91, 10.43], [-4.63, 4.29, 10.44], [-9.01, -3.34, 10.43], [-4.43, -0.97, 10.42], [-7.66, -0.94, 10.4], [-6.07, 1.87, 10.42], [-3.02, 5.22, 11.1], [-6.02, 0.0, 11.11], [-6.03, 3.48, 11.7], [-9.04, -1.74, 11.7], [-9.04, 1.74, 12.32], [-3.01, 1.74, 12.32], [-7.65, -2.54, 12.99], [-4.41, -2.54, 12.99], [-9.04, -0.13, 12.99], [-4.64, 2.68, 12.99], [-10.44, -2.54, 12.99], [-3.01, -0.13, 12.99], [-12.06, 0.0, 13.08], [-6.03, -0.0, 13.08], [-4.52, -0.87, 14.17], [-4.52, 4.35, 14.17], [-6.03, 1.74, 14.17], [-10.55, -0.87, 14.17], [-7.54, -0.87, 14.17], [-9.04, -3.48, 14.17], [-6.03, 3.48, 15.26], [-9.04, -1.74, 15.26], [-7.42, 0.8, 15.35], [-10.67, 0.8, 15.35], [-6.03, -1.61, 15.35], [-1.39, 0.8, 15.35], [-4.64, 0.8, 15.35], [-3.01, 3.61, 15.35], [-9.04, 1.74, 16.02], [-3.01, 1.74, 16.02], [-12.06, 0.0, 16.63], [-6.03, 0.0, 16.63], [-6.03, 3.48, 17.25], [-9.04, -1.74, 17.25], [-4.64, -0.8, 17.91], [-1.39, -0.8, 17.91], [-6.03, 1.61, 17.91], [-10.67, -0.8, 17.91], [-7.42, -0.8, 17.91], [-9.04, -3.61, 17.91], [-9.04, 1.74, 18.0], [-3.01, 1.74, 18.0], [-1.51, 0.87, 19.09], [-10.55, 0.87, 19.09], [-3.01, 3.48, 19.09], [-7.54, 0.87, 19.09], [-4.52, 0.87, 19.09], [-6.03, -1.74, 19.09], [-12.06, 0.0, 20.18], [-6.03, 0.0, 20.18], [-4.41, 2.54, 20.28], [-7.65, 2.54, 20.28], [-3.01, 0.13, 20.28], [-7.42, -2.68, 20.28], [-1.62, 2.54, 20.28], [-9.04, 0.13, 20.28], [-6.03, 3.48, 20.94], [-9.04, -1.74, 20.94], [-9.04, 1.74, 21.55], [-3.01, 1.74, 21.55], [-12.06, 0.0, 22.17], [-6.03, 0.0, 22.17], [-1.62, 0.94, 22.83], [-10.44, 0.94, 22.83], [-3.01, 3.35, 22.83], [-7.65, 0.94, 22.83], [-4.41, 0.94, 22.83], [-6.03, -1.87, 22.83], [-6.03, 3.48, 22.93], [-9.04, -1.74, 22.93], [-7.54, -2.61, 24.02], [-7.54, 2.61, 24.02], [-9.04, 0.0, 24.02], [-4.52, 2.61, 24.02], [-1.51, 2.61, 24.02], [-3.01, -0.0, 24.02], [-9.04, 1.74, 25.11], [-3.01, 1.74, 25.11], [-10.44, -0.94, 25.2], [-1.62, -0.94, 25.2], [-9.04, -3.35, 25.2], [-4.41, -0.94, 25.2], [-7.65, -0.94, 25.2], [-6.03, 1.87, 25.2], [-12.06, -0.0, 25.86], [-6.03, -0.0, 25.88], [-6.04, 3.48, 26.48], [-9.04, -1.74, 26.48], [-9.04, 1.72, 27.12], [-3.01, 1.72, 27.11], [-7.66, -2.56, 27.72], [-7.4, 2.64, 27.76], [-8.99, -0.14, 27.78], [-4.67, 2.63, 27.72], [-10.42, -2.58, 27.71], [-3.06, -0.15, 27.76], [-3.01, 5.18, 27.8], [-6.02, -0.07, 27.84], [-4.53, -0.95, 28.98], [-4.53, 4.32, 28.9], [-6.01, 1.68, 28.93], [-10.55, -0.91, 28.91], [-7.49, -0.96, 28.96], [-9.04, -3.54, 28.91], [-6.01, 3.43, 29.95], [-9.06, -1.8, 29.94], [-7.28, 0.68, 30.21], [-10.64, 0.77, 30.01], [-6.01, -1.84, 30.01], [-1.45, 0.79, 29.96], [-4.63, 0.75, 30.07], [-3.02, 3.49, 29.92], [-8.98, 1.54, 30.59], [-3.0, 1.71, 30.57], [-5.74, 0.96, 31.67], [-9.71, -2.08, 49.25], [-3.68, 1.4, 48.08], [-0.66, -0.33, 46.82], [-3.69, 1.4, 44.39], [-0.67, -0.34, 43.16], [-9.71, -2.08, 41.94], [-0.67, -0.34, 39.5], [-9.71, -2.08, 38.28], [-3.69, 1.4, 37.06], [-9.72, -2.29, 34.76], [-3.73, 1.53, 33.31], [-3.25, 5.02, 32.08], [-3.68, -2.08, 49.25], [-6.7, -3.82, 48.08], [-6.69, -0.33, 46.82], [-6.7, -3.82, 44.39], [-6.7, -0.34, 43.16], [-3.69, -2.08, 41.94], [-6.7, -0.34, 39.5], [-3.69, -2.08, 38.28], [-6.7, -3.82, 37.06], [-3.66, -1.86, 34.28], [-9.26, 1.12, 33.61], [-7.65, -1.43, 32.12]], "relaxed_positions_A": [[-9.07, 1.72, 6.75], [-3.06, 5.19, 7.8], [-6.01, 0.01, 7.79], [-1.6, 0.93, 8.21], [-10.42, 0.94, 8.03], [-3.01, 3.37, 8.21], [-7.68, 0.94, 8.0], [-4.45, 0.91, 8.21], [-6.04, -1.9, 8.0], [-6.03, 3.48, 8.23], [-9.05, -1.74, 8.21], [-7.54, -2.61, 9.23], [-7.54, 2.61, 9.22], [-9.05, -0.01, 9.23], [-4.51, 2.61, 9.24], [-1.52, 2.6, 9.24], [-3.01, 0.01, 9.24], [-9.05, 1.74, 10.35], [-3.01, 1.74, 10.37], [-10.41, -0.91, 10.43], [-4.63, 4.29, 10.44], [-9.01, -3.34, 10.43], [-4.43, -0.97, 10.42], [-7.66, -0.94, 10.4], [-6.07, 1.87, 10.42], [-3.02, 5.22, 11.1], [-6.02, 0.0, 11.11], [-6.03, 3.48, 11.7], [-9.04, -1.74, 11.7], [-9.04, 1.74, 12.32], [-3.01, 1.74, 12.32], [-7.65, -2.54, 12.99], [-4.41, -2.54, 12.99], [-9.04, -0.13, 12.99], [-4.64, 2.68, 12.99], [-10.44, -2.54, 12.99], [-3.01, -0.13, 12.99], [-12.06, 0.0, 13.08], [-6.03, 0.0, 13.08], [-4.52, -0.87, 14.17], [-4.52, 4.35, 14.17], [-6.03, 1.74, 14.17], [-10.55, -0.87, 14.17], [-7.54, -0.87, 14.17], [-9.04, -3.48, 14.17], [-6.03, 3.48, 15.26], [-9.04, -1.74, 15.26], [-7.42, 0.8, 15.35], [-10.67, 0.8, 15.35], [-6.03, -1.61, 15.35], [-1.39, 0.8, 15.35], [-4.64, 0.8, 15.35], [-3.01, 3.61, 15.35], [-9.04, 1.74, 16.02], [-3.01, 1.74, 16.02], [-12.06, 0.0, 16.63], [-6.03, 0.0, 16.63], [-6.03, 3.48, 17.25], [-9.04, -1.74, 17.25], [-4.64, -0.8, 17.91], [-1.39, -0.8, 17.91], [-6.03, 1.61, 17.91], [-10.67, -0.8, 17.91], [-7.42, -0.8, 17.91], [-9.04, -3.61, 17.91], [-9.04, 1.74, 18.0], [-3.01, 1.74, 18.0], [-1.51, 0.87, 19.09], [-10.55, 0.87, 19.09], [-3.01, 3.48, 19.09], [-7.54, 0.87, 19.09], [-4.52, 0.87, 19.09], [-6.03, -1.74, 19.09], [-12.06, 0.0, 20.18], [-6.03, 0.0, 20.18], [-4.41, 2.54, 20.28], [-7.65, 2.54, 20.28], [-3.01, 0.13, 20.28], [-7.42, -2.68, 20.28], [-1.62, 2.54, 20.28], [-9.04, 0.13, 20.28], [-6.03, 3.48, 20.94], [-9.04, -1.74, 20.94], [-9.04, 1.74, 21.55], [-3.01, 1.74, 21.55], [-12.06, 0.0, 22.17], [-6.03, 0.0, 22.17], [-1.62, 0.94, 22.83], [-10.44, 0.94, 22.83], [-3.01, 3.35, 22.83], [-7.65, 0.94, 22.83], [-4.41, 0.94, 22.83], [-6.03, -1.87, 22.83], [-6.03, 3.48, 22.93], [-9.04, -1.74, 22.93], [-7.54, -2.61, 24.02], [-7.54, 2.61, 24.02], [-9.04, 0.0, 24.02], [-4.52, 2.61, 24.02], [-1.51, 2.61, 24.02], [-3.01, 0.0, 24.02], [-9.04, 1.74, 25.11], [-3.01, 1.74, 25.11], [-10.44, -0.94, 25.2], [-1.62, -0.94, 25.2], [-9.04, -3.35, 25.2], [-4.41, -0.94, 25.2], [-7.65, -0.94, 25.2], [-6.03, 1.87, 25.2], [-12.06, -0.0, 25.85], [-6.03, -0.01, 25.88], [-6.03, 3.47, 26.48], [-9.04, -1.74, 26.48], [-9.05, 1.72, 27.11], [-3.0, 1.71, 27.09], [-7.67, -2.56, 27.74], [-7.4, 2.64, 27.75], [-9.0, -0.14, 27.79], [-4.65, 2.63, 27.72], [-10.42, -2.58, 27.73], [-3.04, -0.15, 27.77], [-3.0, 5.19, 27.82], [-6.02, -0.07, 27.86], [-4.53, -0.96, 28.98], [-4.52, 4.31, 28.91], [-6.0, 1.69, 28.92], [-10.54, -0.91, 28.93], [-7.49, -0.95, 28.98], [-9.04, -3.53, 28.94], [-6.0, 3.43, 29.95], [-9.06, -1.8, 29.98], [-7.28, 0.69, 30.2], [-10.63, 0.76, 29.97], [-6.01, -1.85, 29.98], [-1.44, 0.78, 29.93], [-4.62, 0.75, 30.04], [-3.01, 3.48, 29.89], [-8.97, 1.55, 30.59], [-3.0, 1.69, 30.56], [-5.71, 1.07, 31.65], [-9.7, -2.08, 49.28], [-3.67, 1.4, 48.1], [-0.65, -0.33, 46.85], [-3.67, 1.4, 44.41], [-0.66, -0.34, 43.19], [-9.7, -2.08, 41.97], [-0.66, -0.34, 39.53], [-9.7, -2.08, 38.31], [-3.67, 1.4, 37.08], [-9.68, -2.31, 34.74], [-3.7, 1.54, 33.32], [-3.24, 5.02, 32.07], [-3.67, -2.08, 49.28], [-6.68, -3.82, 48.1], [-6.68, -0.33, 46.85], [-6.69, -3.82, 44.41], [-6.69, -0.34, 43.19], [-3.67, -2.08, 41.97], [-6.69, -0.34, 39.53], [-3.67, -2.08, 38.31], [-6.69, -3.82, 37.08], [-3.66, -1.87, 34.28], [-9.32, 1.15, 33.62], [-7.59, -1.34, 32.13]], "largest_force_eV_per_A": 0.043}, "notes_on_the_results": {"warnings": ["Alone, the slab of MgRh₂O₄ has states deep in its gap, as a face that isn't fully reconstructed does. Its bare levels, the dipole and the work may therefore be far from a real surface's, and so may the line-up where the crystals hardly bond.", "The joined cell has next to no gap in r²SCAN, so the offsets depend on how the states there are filled.", "The joined cell has rearranged, moving an atom of Rb in Rb₂Te by 1.3 Å, and another search could end elsewhere."]}, "run_times": ["structure search with the learned potential PET-MAD and D3 (164 atoms): 409 s on 16 vCPUs (Intel Xeon).", "r²SCAN+rVV10 potentials and edges of a bulk crystal in our DFT code, 2 runs (3 to 14 atoms): 4 to 6 s each on 16 vCPUs (AMD EPYC).", "HSE06 band edges of a bulk crystal in our DFT code, 2 runs (3 to 14 atoms): 5 to 12 s each on 16 vCPUs (AMD EPYC).", "r²SCAN+rVV10 relaxation of a slab in our DFT code, 3 runs (24 to 164 atoms): 35 to 1,590 s each on 16 vCPUs (Intel Xeon).", "r²SCAN+rVV10 single point of a slab in our DFT code, 3 runs (24 to 164 atoms): 15 to 282 s each on 16 vCPUs (Intel Xeon)."]}